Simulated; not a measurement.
{"formula": "RbCaPbF7", "space_group": "Cmcm", "property": "Bader charges", "method": {"name": "r²SCAN, with Bader's analysis of the density", "program": "our DFT code", "known_error": "In our tests on over 100 crystals, our DFT code's and VASP's mean charges of an element differed by 0.01 e in the median, and by about 0.3 e at most, in perchlorates, where our DFT code's match a calculation with all the electrons."}, "notes": ["A Bader charge is not an oxidation state: in a salt it's usually smaller, and in an alloy it also counts how the atoms share the space.", "Our own script averages the atoms' charges, and gives any maximum of the density on a bond between two like atoms of a non-metal or metalloid to those atoms.", "The values leave out spin–orbit coupling.", "The remaining notes are on the crystal's structure and ground state.", "The gap of a halide in r²SCAN is typically 25 to 35% too narrow, by our tests."], "structure": {"cell": {"a": 6.943, "b": 11.219, "c": 8.642}, "sites": [["Rb", "4a", 0, 0, 0], ["Ca", "4c", 0, 0.3103, 0.25], ["Pb", "4c", 0, 0.6974, 0.25], ["F", "4c", 0, 0.5104, 0.25], ["F", "8f", 0, 0.2919, 0.5093], ["F", "8g", 0.1789, 0.8547, 0.25], ["F", "8g", 0.2015, 0.1441, 0.25]], "relaxed_in": "r²SCAN", "starting_structure": "a guess, made by putting other elements into another crystal's structure, and relaxing or resizing it with learned potentials"}, "values": {"mean_charges_e": {"Rb": 0.93, "Ca": 1.7, "Pb": 2.53, "F": -0.74}, "mean_basin_volumes_Å3": {"Rb": 27.2, "Ca": 11.3, "Pb": 12.2, "F": 16.1}}, "ground_state": {"method": "r²SCAN", "program": "our DFT code", "energy_above_hull_meV_per_atom": 0, "magnetic_order": "none"}, "notes_on_the_results": {"notes": ["The basins leave out 3% of the cell, where the density is under 0.001 electrons per bohr³."]}, "run_times": {"this_property": ["Our DFT code, r²SCAN single point with Bader charges (20 atoms, 144 k-points): 7 s on 16 vCPUs (AMD EPYC)."]}}